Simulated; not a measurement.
{"formula": "Rb4Ga2S5", "space_group": "P-1", "property": "Bader charges", "method": {"name": "r²SCAN+rVV10, with Bader's analysis of the density", "program": "our DFT code", "known_error": "In our tests on over 100 crystals, our DFT code's and VASP's mean charges of an element differed by 0.01 e in the median, and by about 0.3 e at most, in perchlorates, where our DFT code's match a calculation with all the electrons."}, "notes": ["Sites are numbered by element in the order of the structure's list, and are given only where an element's atoms differ by 0.05 e or more.", "A Bader charge is not an oxidation state: in a salt it's usually smaller, and in an alloy it also counts how the atoms share the space.", "Our own script averages the atoms' charges, and gives any maximum of the density on a bond between two like atoms of a non-metal or metalloid to those atoms.", "The remaining notes are on the crystal's structure and ground state.", "The gap in r²SCAN+rVV10 is typically 20 to 30% too narrow, by our tests."], "values": {"mean_charges_e": {"Rb": 0.81, "Ga": 1.28, "S": -1.16}, "charges_of_unlike_sites_e": {"S1": -1.2, "S2": -1.23, "S3": -1.13, "S4": -1.13, "S5": -1.12}, "mean_basin_volumes_Å3": {"Rb": 28.3, "Ga": 12.7, "S": 35.3}}, "structure": {"cell": {"a": 7.343, "b": 9.133, "c": 10.433, "alpha": 73.46, "beta": 70, "gamma": 84.22}, "sites": [["Rb", "2i", 0.0025, 0.2864, 0.4099], ["Rb", "2i", 0.046, 0.6848, 0.0455], ["Rb", "2i", 0.2762, 0.9688, 0.1571], ["Rb", "2i", 0.3718, 0.3257, 0.5941], ["Ga", "2i", 0.382, 0.9148, 0.6632], ["Ga", "2i", 0.4653, 0.4898, 0.1582], ["S", "2i", 0.2249, 0.017, 0.8385], ["S", "2i", 0.2467, 0.5999, 0.3104], ["S", "2i", 0.2974, 0.0123, 0.4578], ["S", "2i", 0.3279, 0.6513, 0.7289], ["S", "2i", 0.3433, 0.3497, 0.0529]], "relaxed_in": "r²SCAN+rVV10", "starting_structure": "a guess, made by putting other elements into another crystal's structure, and relaxing or resizing it with learned potentials"}, "ground_state": {"method": "r²SCAN+rVV10", "program": "our DFT code", "energy_above_hull_meV_per_atom": 4, "magnetic_order": "none"}, "run_times": {"this_property": ["Our DFT code, r²SCAN+rVV10 single point with Bader charges (22 atoms, 72 k-points): 42 s on 16 vCPUs (Intel Xeon)."]}}